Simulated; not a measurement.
{"material": "Pnma PtGe(101) on P-3m1 Ge₂Sb₂Te₅(0001)", "family": "metals on semiconductors and insulators", "design": {"substrate": "Ge2Sb2Te5", "film": "PtGe", "fit": 1}, "method": "One abrupt interface between two stoichiometric slabs in vacuum, at 0 K, with the film strained to the substrate. Indices are on the axes of each space group's standard setting. Each crystal was relaxed beforehand in r²SCAN+rVV10 in VASP. The learned potential PET-MAD ranked its faces and endings, and with D3 chose the arrangement, and but for magnetic metals and some other magnets set the film's thinning and inner displacements and each slab's far face, which DFT holds as they are. r²SCAN+rVV10 in our DFT code (PAW, 480 eV, dipole correction) relaxed up to 6 Å on each side of the interface, and the same atoms of each slab alone, for up to three pairs of endings. The values are those of the pair with the highest work of separation less the cost of its two cuts, which is the potential's less what the bare slabs gain in DFT. Band edges are those of the unstrained bulk crystals in HSE06, plus any spin–orbit shift from r²SCAN in VASP, lined up by the atoms' potentials in each slab's middle, and followed to the interface along any field there.", "check_against_measurements": {"summary": "The barriers were compared with published measurements on 249 pairs, whatever face was measured and with a pair's two barriers related by its measured gap, and were 0.45 eV off for electrons and 0.53 for holes (root mean square), with the largest misses on wide gaps. Their differences between two substrates under one metal beat predicting none, though for electrons only narrowly without the gaps of over 5 eV, but those between two metals on one substrate didn't: they were 0.44 eV off against 0.38, though 70% of those measured at 0.2 eV or more had the right sign. The works were compared with those of 62 pairs, mostly from liquid drops on ceramics or glass and then raised by 28% (the median by which the solid metals' calculated surface energies exceed their liquids' measured surface tensions), and were 0.76 J/m² too high on average, most of all on nitrides, SiC and diamond, and their differences were worse than predicting none (1.04 against 0.54 J/m²). The dipole is unchecked. Where two metals' barriers were calculated to differ by 0.65 eV or more, the measured difference was typically a third of that, so a ranking of metals is the calculation's, and may not hold in real contacts. The 25 electron barriers that were calculated at 0.6 eV or less, with 1.5 eV or more for holes, were 0.5 eV too low on average. About a fifth of the library was added after this comparison: most of its magnets, ordered alloys and semimetals, every crystal of over 24 atoms, and those with Pr, Nd or a noble gas. Eleven electron barriers with those metals, seven of them Cr's, were then 0.77 eV off, or 0.43 without Cr on BN, which was 2.2 eV too low. Three more were stopped unfinished.", "properties": {"electron barrier": {"bar": "missed, with an error in a change of substrate of 0.63 eV, against a bar of 0.40 and 1.31 for predicting no change", "least_change_taken_as_resolved": "0.65 eV"}, "hole barrier": {"bar": "missed, with an error in a change of substrate of 0.80 eV, against a bar of 0.40 and 1.71 for predicting no change", "least_change_taken_as_resolved": "0.8 eV"}}, "failed": {"a barrier's change between two metals on one substrate": "an error of 0.44 eV, against a bar of 0.40 and 0.38 for predicting no change", "work of separation": "an error in a change of 1.04 J/m², against a bar of 0.45 and 0.54 for predicting no change"}}, "known_limit": "Against measurements of liquid metals on crystals with a gap, this method's works of separation did worse than predicting no change. They are those of ideal, clean faces, and can be many times the measured ones, above all on diamond, SiC and nitrides.", "warnings": ["Spin–orbit coupling may close or invert Ge₂Sb₂Te₅'s gap, which these edges don't allow for, so they may be out by a few tenths of an eV.", "Ge₂Sb₂Te₅ is a small ordered cell, which stands for a crystal whose mixed atoms are usually disordered. Its gap and band edges may differ from a random one's by a few tenths of an eV.", "Nothing tests how far the two crystals would react in time, or whether this interface could be grown. Other faces, endings or oxygen contents can give very different values."], "substrate": {"formula": "Ge2Sb2Te5", "space_group": "P-3m1", "lattice_lengths_A": [4.243, 4.243, 17.33], "face": "(0001)", "cells_in_the_ending": 1, "outer_planes_before_relaxing": "Te, Sb at 1.7 Å", "on_the_relaxed_bare_face": "each element's outermost atom lies at a depth of 0.0 Å for Te, 1.7 Å for Sb and 5.4 Å for Ge", "hse06_gap_eV": 0.33, "r2scan_rvv10_gap_without_spin_orbit_coupling_eV": 0.37, "spin_orbit_coupling_included": true, "bare_ionisation_energy_eV": 4.69, "bare_electron_affinity_eV": 4.36}, "film": {"formula": "PtGe", "space_group": "Pnma", "lattice_lengths_A": [5.757, 3.713, 6.092], "face": "(101)", "cells_in_the_ending": 1, "outer_planes_before_relaxing": "Pt₂Ge, Ge at 0.9 Å, Ge at 1.7 Å, Pt₂Ge at 2.5 Å", "on_the_relaxed_bare_face": "each element's outermost atom lies at a depth of 0.0 Å for Ge and 0.2 Å for Pt", "note": "The lattice lengths are the unstrained crystal's, and the bare levels the strained film's.", "bare_work_function_eV": 4.98}, "fit": "2 cells of PtGe(101) on 4 of Ge₂Sb₂Te₅(0001), with [010] along [1-100], in 62.4 Å² and 120 atoms; the film is strained by +1.2% and −1.0% in the plane and +0.2% along its normal", "values": {"electron_barrier_eV": 0.07, "hole_barrier_eV": 0.26, "work_of_separation_J_per_m2": 0.92, "shortest_distance_across_A": 2.67, "interface_dipole_eV": 0.55}, "standard_errors": {}, "definitions": {"electron_barrier_eV": "The substrate's conduction edge less the Fermi level.", "hole_barrier_eV": "The Fermi level less the substrate's valence edge.", "work_of_separation_J_per_m2": "The energy to part the interface into two relaxed slabs, with the film still strained.", "shortest_distance_across_A": "The shortest distance between an atom of the substrate and one of the film.", "interface_dipole_eV": "How far joining raises the film's levels against the substrate's, from where a common vacuum level puts them."}, "search": ["the learned potential PET-MAD, with D3's dispersion, relaxed 32 placings of 2 pairs of endings, and has a work of separation of 1.01 J/m² for this one", "Ge₂Sb₂Te₅ ends, before relaxing and in one cell of its face, in Te, Sb at 1.7 Å", "PtGe ends, before relaxing and in one cell of its face, in Pt₂Ge, Ge at 0.9 Å, Ge at 1.7 Å, Pt₂Ge at 2.5 Å"], "other_endings": ["in the same DFT with PtGe ending in Ge, Pt₂Ge at 0.8 Å, Pt₂Ge at 2.5 Å, which ranks 0.47 J/m² behind: electron barrier 0.10 eV, hole barrier 0.24 eV, dipole +0.60 eV and work of separation 0.46 J/m², with a bare work function of 5.05 eV for PtGe and Ge–Te nearest across (its joined cell's furthest atom, of Ge, moved 0.50 Å)"], "bonding": "shortest distance across 2.67 Å (Pt–Te, the film's atom first); contacts within 1.17 times their covalent radii and 0.7 Å of both atoms' shortest: Pt–Te 9.6 per nm² at 2.67–3.01 Å", "structure": {"cell_A": [[0.0, 7.35, 0.0], [-8.487, 0.0, 0.0], [0.0, 0.0, 60.48]], "symbols": "Te Sb Te Ge Te Ge Te Sb Te Te Sb Te Ge Te Ge Te Sb Te Te Sb Te Ge Te Ge Te Sb Te Te Sb Te Ge Te Ge Te Sb Te Te Sb Te Ge Te Ge Te Sb Te Te Sb Te Ge Te Ge Te Sb Te Te Sb Te Ge Te Ge Te Sb Te Te Sb Te Ge Te Ge Te Sb Te Pt Pt Ge Ge Ge Ge Pt Pt Pt Pt Ge Ge Ge Ge Pt Pt Pt Pt Ge Ge Ge Ge Pt Pt Pt Pt Ge Ge Ge Ge Pt Pt Pt Pt Ge Ge Ge Ge Pt Pt Pt Pt Ge Ge Ge Ge Pt Pt", "substrate_atoms": 72, "positions_from_the_learned_potential_A": [[-2.12, 1.23, 7.83], [-4.24, 0.0, 9.54], [-4.24, 2.45, 11.55], [-2.12, 1.22, 13.21], [-4.24, -0.0, 14.93], [-4.24, 2.45, 16.65], [-2.12, 1.22, 18.31], [-4.24, -0.0, 20.34], [-4.24, 2.45, 22.04], [-2.12, 1.22, 25.15], [-4.24, -0.0, 26.85], [-4.24, 2.45, 28.88], [-2.12, 1.22, 30.54], [-4.24, -0.0, 32.26], [-4.24, 2.45, 33.98], [-2.19, 1.25, 35.67], [-4.21, 0.04, 37.66], [-4.01, 2.44, 39.69], [-4.24, 4.9, 7.83], [-6.36, 3.68, 9.54], [-6.36, 6.13, 11.55], [-4.24, 4.9, 13.21], [-6.36, 3.67, 14.93], [-6.36, 6.12, 16.65], [-4.24, 4.9, 18.31], [-6.36, 3.67, 20.34], [-6.36, 6.12, 22.04], [-4.24, 4.9, 25.15], [-6.36, 3.67, 26.85], [-6.36, 6.12, 28.88], [-4.24, 4.9, 30.54], [-6.36, 3.67, 32.26], [-6.36, 6.12, 33.98], [-4.18, 4.96, 35.67], [-6.29, 3.67, 37.6], [-6.48, 6.12, 39.33], [-6.36, 1.23, 7.83], [-8.48, 0.0, 9.54], [-8.48, 2.45, 11.55], [-6.36, 1.22, 13.21], [0.0, 0.0, 14.93], [0.0, 2.45, 16.65], [-6.36, 1.22, 18.31], [0.0, 0.0, 20.34], [0.0, 2.45, 22.04], [-6.36, 1.22, 25.15], [0.0, 0.0, 26.85], [0.0, 2.45, 28.88], [-6.36, 1.22, 30.54], [0.0, 0.0, 32.26], [0.0, 2.45, 33.98], [-6.45, 1.18, 35.69], [-0.02, 7.28, 37.6], [-8.32, 2.45, 39.27], [-8.48, 4.9, 7.83], [-2.12, 3.68, 9.54], [-2.12, 6.13, 11.55], [0.0, 4.9, 13.21], [-2.12, 3.67, 14.93], [-2.12, 6.12, 16.65], [0.0, 4.9, 18.31], [-2.12, 3.67, 20.34], [-2.12, 6.12, 22.04], [0.0, 4.9, 25.15], [-2.12, 3.67, 26.85], [-2.12, 6.12, 28.88], [0.0, 4.9, 30.54], [-2.12, 3.67, 32.26], [-2.12, 6.12, 33.98], [-8.42, 4.85, 35.7], [-2.2, 3.68, 37.66], [-2.43, 6.08, 39.59], [-2.21, 0.63, 52.4], [-6.53, 6.15, 52.41], [-0.54, 6.15, 52.65], [-4.04, 6.15, 51.98], [-6.3, 0.64, 50.89], [-1.32, 0.64, 50.16], [-3.88, 0.64, 50.02], [-8.12, 6.15, 49.97], [-6.32, 0.64, 48.38], [-2.08, 6.15, 48.39], [-4.58, 6.15, 48.3], [-8.06, 6.17, 47.54], [-1.83, 0.63, 46.7], [-5.3, 0.64, 45.96], [-7.81, 0.66, 45.84], [-3.56, 6.15, 45.86], [-1.84, 0.64, 44.25], [-6.0, 6.17, 44.23], [-0.07, 6.16, 44.1], [-3.58, 6.16, 43.34], [-5.81, 0.65, 42.33], [-0.81, 0.6, 41.85], [-3.32, 0.66, 41.71], [-7.59, 6.14, 41.81], [-2.21, 4.31, 52.4], [-6.53, 2.47, 52.41], [-0.54, 2.47, 52.65], [-4.04, 2.47, 51.98], [-6.3, 4.31, 50.89], [-1.32, 4.31, 50.16], [-3.88, 4.32, 50.02], [-8.12, 2.47, 49.97], [-6.32, 4.32, 48.38], [-2.08, 2.48, 48.39], [-4.58, 2.48, 48.3], [-8.06, 2.49, 47.54], [-1.83, 4.31, 46.7], [-5.3, 4.32, 45.96], [-7.81, 4.33, 45.84], [-3.57, 2.48, 45.85], [-1.84, 4.33, 44.24], [-6.03, 2.48, 44.22], [-0.1, 2.49, 44.13], [-3.58, 2.49, 43.36], [-5.82, 4.31, 42.35], [-0.81, 4.34, 41.84], [-3.35, 4.31, 41.69], [-7.61, 2.47, 41.83]], "relaxed_positions_A": [[-2.12, 1.23, 7.83], [-4.24, 0.0, 9.54], [-4.24, 2.45, 11.55], [-2.12, 1.22, 13.21], [-4.24, 0.0, 14.93], [-4.24, 2.45, 16.65], [-2.12, 1.22, 18.31], [-4.24, 0.0, 20.34], [-4.24, 2.45, 22.04], [-2.12, 1.22, 25.15], [-4.24, 0.0, 26.85], [-4.24, 2.45, 28.88], [-2.12, 1.22, 30.54], [-4.24, 0.0, 32.26], [-4.24, 2.45, 33.98], [-2.19, 1.2, 35.63], [-4.19, 0.1, 37.7], [-4.03, 2.44, 39.74], [-4.24, 4.9, 7.83], [-6.36, 3.68, 9.54], [-6.36, 6.13, 11.55], [-4.24, 4.9, 13.21], [-6.36, 3.67, 14.93], [-6.36, 6.12, 16.65], [-4.24, 4.9, 18.31], [-6.36, 3.67, 20.34], [-6.36, 6.12, 22.04], [-4.24, 4.9, 25.15], [-6.36, 3.67, 26.85], [-6.36, 6.12, 28.88], [-4.24, 4.9, 30.54], [-6.36, 3.67, 32.26], [-6.36, 6.12, 33.98], [-4.17, 4.9, 35.62], [-6.3, 3.68, 37.63], [-6.47, 6.14, 39.34], [-6.36, 1.23, 7.83], [-8.48, 0.0, 9.54], [-8.48, 2.45, 11.55], [-6.36, 1.22, 13.21], [0.0, 0.0, 14.93], [0.0, 2.45, 16.65], [-6.36, 1.22, 18.31], [0.0, 0.0, 20.34], [0.0, 2.45, 22.04], [-6.36, 1.22, 25.15], [0.0, 0.0, 26.85], [0.0, 2.45, 28.88], [-6.36, 1.22, 30.54], [0.0, 0.0, 32.26], [0.0, 2.45, 33.98], [-6.42, 1.21, 35.67], [-0.02, 7.3, 37.63], [-8.33, 2.46, 39.26], [-8.48, 4.9, 7.83], [-2.12, 3.68, 9.54], [-2.12, 6.13, 11.55], [0.0, 4.9, 13.21], [-2.12, 3.67, 14.93], [-2.12, 6.12, 16.65], [0.0, 4.9, 18.31], [-2.12, 3.67, 20.34], [-2.12, 6.12, 22.04], [0.0, 4.9, 25.15], [-2.12, 3.67, 26.85], [-2.12, 6.12, 28.88], [0.0, 4.9, 30.54], [-2.12, 3.67, 32.26], [-2.12, 6.12, 33.98], [-8.46, 4.87, 35.68], [-2.27, 3.72, 37.71], [-2.42, 6.09, 39.62], [-2.25, 0.66, 52.42], [-6.56, 6.18, 52.44], [-0.58, 6.17, 52.67], [-4.08, 6.18, 52.01], [-6.33, 0.66, 50.92], [-1.36, 0.66, 50.18], [-3.91, 0.67, 50.05], [-8.16, 6.18, 50.0], [-6.35, 0.67, 48.41], [-2.12, 6.18, 48.42], [-4.61, 6.18, 48.32], [-8.09, 6.19, 47.56], [-1.86, 0.66, 46.72], [-5.32, 0.67, 45.97], [-7.81, 0.68, 45.86], [-3.57, 6.18, 45.86], [-1.84, 0.66, 44.28], [-6.04, 6.17, 44.23], [-0.07, 6.19, 44.13], [-3.6, 6.19, 43.37], [-5.77, 0.67, 42.37], [-0.78, 0.63, 41.86], [-3.26, 0.69, 41.74], [-7.57, 6.16, 41.81], [-2.25, 4.34, 52.42], [-6.56, 2.5, 52.44], [-0.58, 2.5, 52.67], [-4.08, 2.5, 52.01], [-6.33, 4.34, 50.92], [-1.36, 4.34, 50.18], [-3.91, 4.35, 50.05], [-8.16, 2.5, 50.0], [-6.35, 4.34, 48.41], [-2.12, 2.51, 48.42], [-4.61, 2.5, 48.32], [-8.09, 2.52, 47.56], [-1.86, 4.34, 46.72], [-5.31, 4.34, 45.97], [-7.81, 4.35, 45.86], [-3.57, 2.5, 45.86], [-1.84, 4.36, 44.28], [-6.06, 2.51, 44.22], [-0.1, 2.51, 44.14], [-3.59, 2.52, 43.39], [-5.78, 4.32, 42.35], [-0.78, 4.35, 41.88], [-3.29, 4.34, 41.74], [-7.59, 2.49, 41.83]], "largest_force_eV_per_A": 0.03}, "run_times": ["structure search with the learned potential PET-MAD and D3 (120 atoms): 166 s on 16 vCPUs (AMD EPYC).", "r²SCAN+rVV10 potentials and edges of a bulk crystal in our DFT code (9 atoms): 9 s on 16 vCPUs (AMD EPYC).", "HSE06 band edges of a bulk crystal in our DFT code (9 atoms): 17 s on 16 vCPUs (AMD EPYC).", "r²SCAN+rVV10 relaxation of a slab in our DFT code, 5 runs (48 to 120 atoms): 48 to 344 s each on 16 vCPUs (AMD EPYC, Intel Xeon).", "r²SCAN+rVV10 single point of a slab in our DFT code, 5 runs (48 to 120 atoms): 61 to 461 s each on 16 vCPUs (AMD EPYC, Intel Xeon)."]}